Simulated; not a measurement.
{"series": "Ordered monolayers: R = pentafluorophenyl; bare W(110); 2.83 molecules per nm²", "what_changes": "the head", "about": "These values are gathered from the members' own records, and the series may have further members that aren't given here. A pair of members is compared in the methods that have both. The methods disagree on it if two put it in opposite orders, each by more than any stated margin, and it's otherwise too close to tell if one is within that margin. Signs are counted likewise. A percentage is null where the mean size is within the margin. Agreement between methods doesn't show that they're right.", "quantities": [{"quantity": "the energy of the equation, per molecule, in eV", "methods_and_checks": ["Plane-wave PAW DFT in VASP 6.6.1, at 0 K with no vibrations. rev-vdW-DF2 relaxed the structures, and r²SCAN+rVV10, optB88-vdW and BEEF-vdW are single points on those. These calculations missed our marks against measured monolayers, as their changes of work function are off by 69 to 87%, mostly too negative, and their energies are unchecked. A second, harder search of 55 random layers found a packing over 0.1 eV lower for 3 of them, by up to 0.3 eV (16%). It moved their changes of work function, which depend strongly on the packing, by about 0.14 eV (12%) on average, and by up to 1.6 eV."], "members": [{"member": "R–COOH → RCOO* + ½ H₂", "note": "A carboxylate has bent over, and binds through its carbon too. Its dipole is unlike the upright form's. A ring has leant over, and binds the metal through its own carbons, so its values are unlike an upright layer's, which in BEEF-vdW is often the lower.", "rev-vdW-DF2": -3.31, "r²SCAN+rVV10": -3.68, "optB88-vdW": -3.29, "BEEF-vdW": -2.44}, {"member": "R–PO(OH)₂ → RPO₃H* + ½ H₂", "note": "A ring has leant over, and binds the metal through its own carbons, so its values are unlike an upright layer's, which in BEEF-vdW is often the lower. A proton has passed between the cell's heads, which hold 0 and 2 acidic H, so the equation gives only their average form.", "rev-vdW-DF2": -3.58, "r²SCAN+rVV10": -3.97, "optB88-vdW": -3.62, "BEEF-vdW": -2.61}, {"member": "R–SH → RS* + ½ H₂", "note": "A ring has leant over, and binds the metal through its own carbons, so its values are unlike an upright layer's, which in BEEF-vdW is often the lower. Another packing fell 0.98 eV a molecule lower in rev-vdW-DF2, as its C–F bond parted, so this layer may not last.", "rev-vdW-DF2": -3.15, "r²SCAN+rVV10": -3.47, "optB88-vdW": -3.04, "BEEF-vdW": -2.45}], "agreement": {"margin": 0.1, "all methods": {"on_each_member's_sign": {"agree": 3, "disagree": 0}, "on_each_pair's_order": {"agree": 2, "disagree": 0, "too_close_to_tell": 1}}, "r²SCAN+rVV10 against rev-vdW-DF2": {"on_each_member's_sign": {"agree": 3, "disagree": 0}, "on_each_pair's_order": {"agree": 3, "disagree": 0}, "mean_difference": -0.36, "mean_absolute_difference_as_percent_of_the_mean_size": 10.8, "mean_absolute_difference_in_changes_between_members_as_percent_of_their_mean_size": 16.3}, "optB88-vdW against rev-vdW-DF2": {"on_each_member's_sign": {"agree": 3, "disagree": 0}, "on_each_pair's_order": {"agree": 3, "disagree": 0}, "mean_difference": 0.03, "mean_absolute_difference_as_percent_of_the_mean_size": 1.7, "mean_absolute_difference_in_changes_between_members_as_percent_of_their_mean_size": 34.9}, "BEEF-vdW against rev-vdW-DF2": {"on_each_member's_sign": {"agree": 3, "disagree": 0}, "on_each_pair's_order": {"agree": 2, "disagree": 0, "too_close_to_tell": 1}, "mean_difference": 0.847, "mean_absolute_difference_as_percent_of_the_mean_size": 25.3, "mean_absolute_difference_in_changes_between_members_as_percent_of_their_mean_size": 62.8}}}, {"quantity": "the change of work function, in eV", "methods_and_checks": ["Plane-wave PAW DFT in VASP 6.6.1, at 0 K with no vibrations. rev-vdW-DF2 relaxed the structures, and r²SCAN+rVV10, optB88-vdW and BEEF-vdW are single points on those. These calculations missed our marks against measured monolayers, as their changes of work function are off by 69 to 87%, mostly too negative, and their energies are unchecked. A second, harder search of 55 random layers found a packing over 0.1 eV lower for 3 of them, by up to 0.3 eV (16%). It moved their changes of work function, which depend strongly on the packing, by about 0.14 eV (12%) on average, and by up to 1.6 eV."], "members": [{"member": "R–COOH → RCOO* + ½ H₂", "note": "A carboxylate has bent over, and binds through its carbon too. Its dipole is unlike the upright form's. A ring has leant over, and binds the metal through its own carbons, so its values are unlike an upright layer's, which in BEEF-vdW is often the lower.", "rev-vdW-DF2": 0.33, "r²SCAN+rVV10": 0.21, "optB88-vdW": 0.42, "BEEF-vdW": 0.5}, {"member": "R–PO(OH)₂ → RPO₃H* + ½ H₂", "note": "A ring has leant over, and binds the metal through its own carbons, so its values are unlike an upright layer's, which in BEEF-vdW is often the lower. A proton has passed between the cell's heads, which hold 0 and 2 acidic H, so the equation gives only their average form.", "rev-vdW-DF2": 0.01, "r²SCAN+rVV10": -0.11, "optB88-vdW": 0.09, "BEEF-vdW": 0.18}, {"member": "R–SH → RS* + ½ H₂", "note": "A ring has leant over, and binds the metal through its own carbons, so its values are unlike an upright layer's, which in BEEF-vdW is often the lower. Another packing fell 0.98 eV a molecule lower in rev-vdW-DF2, as its C–F bond parted, so this layer may not last.", "rev-vdW-DF2": 0.38, "r²SCAN+rVV10": 0.25, "optB88-vdW": 0.46, "BEEF-vdW": 0.55}], "agreement": {"margin": 0.3, "all methods": {"on_each_member's_sign": {"agree": 0, "disagree": 0, "too_close_to_tell": 3}, "on_each_pair's_order": {"agree": 2, "disagree": 0, "too_close_to_tell": 1}}, "r²SCAN+rVV10 against rev-vdW-DF2": {"on_each_member's_sign": {"agree": 0, "disagree": 0, "too_close_to_tell": 3}, "on_each_pair's_order": {"agree": 2, "disagree": 0, "too_close_to_tell": 1}, "mean_difference": -0.123, "mean_absolute_difference_as_percent_of_the_mean_size": null, "mean_absolute_difference_in_changes_between_members_as_percent_of_their_mean_size": null}, "optB88-vdW against rev-vdW-DF2": {"on_each_member's_sign": {"agree": 2, "disagree": 0, "too_close_to_tell": 1}, "on_each_pair's_order": {"agree": 2, "disagree": 0, "too_close_to_tell": 1}, "mean_difference": 0.0833, "mean_absolute_difference_as_percent_of_the_mean_size": null, "mean_absolute_difference_in_changes_between_members_as_percent_of_their_mean_size": null}, "BEEF-vdW against rev-vdW-DF2": {"on_each_member's_sign": {"agree": 2, "disagree": 0, "too_close_to_tell": 1}, "on_each_pair's_order": {"agree": 2, "disagree": 0, "too_close_to_tell": 1}, "mean_difference": 0.17, "mean_absolute_difference_as_percent_of_the_mean_size": null, "mean_absolute_difference_in_changes_between_members_as_percent_of_their_mean_size": null}}}]}